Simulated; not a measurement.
{"material": "P6₃/mmc Hf₂S(0001) on R-3c Cr₂O₃(0001)", "family": "metals on semiconductors and insulators", "design": {"substrate": "Cr2O3", "film": "Hf2S", "fit": 1}, "method": "One abrupt interface between two stoichiometric slabs in vacuum, at 0 K, with the film strained to the substrate. Indices are on the axes of each space group's standard setting. Each crystal was relaxed beforehand in r²SCAN+rVV10 in VASP. The learned potential PET-MAD ranked its faces and endings, and with D3 chose the arrangement, and but for magnetic metals and some other magnets set the film's thinning and inner displacements and each slab's far face, which DFT holds as they are. r²SCAN+rVV10 in our DFT code (PAW, 480 eV, dipole correction) relaxed up to 6 Å on each side of the interface, and the same atoms of each slab alone, for up to three pairs of endings. The values are those of the pair with the highest work of separation less the cost of its two cuts, which is the potential's less what the bare slabs gain in DFT. Band edges are those of the unstrained bulk crystals in HSE06, plus any spin–orbit shift from r²SCAN in VASP, lined up by the atoms' potentials in each slab's middle, and followed to the interface along any field there.", "check_against_measurements": {"summary": "The barriers were compared with published measurements on 249 pairs, whatever face was measured and with a pair's two barriers related by its measured gap, and were 0.45 eV off for electrons and 0.53 for holes (root mean square), with the largest misses on wide gaps. Their differences between two substrates under one metal beat predicting none, though for electrons only narrowly without the gaps of over 5 eV, but those between two metals on one substrate didn't: they were 0.44 eV off against 0.38, though 70% of those measured at 0.2 eV or more had the right sign. The works were compared with those of 62 pairs, mostly from liquid drops on ceramics or glass and then raised by 28% (the median by which the solid metals' calculated surface energies exceed their liquids' measured surface tensions), and were 0.76 J/m² too high on average, most of all on nitrides, SiC and diamond, and their differences were worse than predicting none (1.04 against 0.54 J/m²). The dipole is unchecked. Where two metals' barriers were calculated to differ by 0.65 eV or more, the measured difference was typically a third of that, so a ranking of metals is the calculation's, and may not hold in real contacts. The 25 electron barriers that were calculated at 0.6 eV or less, with 1.5 eV or more for holes, were 0.5 eV too low on average. About a fifth of the library was added after this comparison: most of its magnets, ordered alloys and semimetals, every crystal of over 24 atoms, and those with Pr, Nd or a noble gas. Eleven electron barriers with those metals, seven of them Cr's, were then 0.77 eV off, or 0.43 without Cr on BN, which was 2.2 eV too low. Three more were stopped unfinished.", "properties": {"electron barrier": {"bar": "missed, with an error in a change of substrate of 0.63 eV, against a bar of 0.40 and 1.31 for predicting no change", "least_change_taken_as_resolved": "0.65 eV"}, "hole barrier": {"bar": "missed, with an error in a change of substrate of 0.80 eV, against a bar of 0.40 and 1.71 for predicting no change", "least_change_taken_as_resolved": "0.8 eV"}}, "failed": {"a barrier's change between two metals on one substrate": "an error of 0.44 eV, against a bar of 0.40 and 0.38 for predicting no change", "work of separation": "an error in a change of 1.04 J/m², against a bar of 0.45 and 0.54 for predicting no change"}}, "known_limit": "Against measurements of liquid metals on crystals with a gap, this method's works of separation did worse than predicting no change. They are those of ideal, clean faces, and can be many times the measured ones, above all on diamond, SiC and nitrides. Our DFT code often warns that a k-mesh, which is shifted off Γ, lacks the crystal's symmetry. For 107 bulk crystals with that warning, the HSE06 gaps were within 0.1 eV of VASP's. Its effect on the slabs is untested.", "warnings": ["HSE06 can miss a magnet's gap by over 1 eV. It makes those of iron(III)'s and chromium(III)'s oxides too wide, and those of manganese(II)'s compounds too narrow.", "Nothing tests how far the two crystals would react in time, or whether this interface could be grown. Other faces, endings or oxygen contents can give very different values."], "caution": "Some of these results are doubtful; see the notes after them.", "substrate": {"formula": "Cr2O3", "space_group": "R-3c", "lattice_lengths_A": [4.943, 4.943, 13.626], "face": "(0001)", "cells_in_the_ending": 1, "outer_planes_before_relaxing": "Cr, O₃ at 0.9 Å, Cr at 1.9 Å, Cr at 2.3 Å", "on_the_relaxed_bare_face": "each element's outermost atom lies at a depth of 0.0 Å for Cr and 0.4 Å for O", "space_group_note": "The group is that without the spins. The cell was relaxed in a magnetic order of lower symmetry.", "hse06_gap_eV": 4.54, "r2scan_rvv10_gap_without_spin_orbit_coupling_eV": 2.59, "spin_orbit_coupling_included": false, "bare_ionisation_energy_eV": 6.23, "bare_electron_affinity_eV": 1.69}, "film": {"formula": "Hf2S", "space_group": "P6_3/mmc", "lattice_lengths_A": [3.366, 3.366, 11.71], "face": "(0001)", "cells_in_the_ending": 1, "outer_planes_before_relaxing": "Hf, Hf at 2.3 Å", "on_the_relaxed_bare_face": "each element's outermost atom lies at a depth of 0.0 Å for Hf and 4.2 Å for S", "note": "The lattice lengths are the unstrained crystal's, and the bare levels the strained film's.", "bare_work_function_eV": 4.64}, "fit": "7 cells of Hf₂S(0001) on 3 of Cr₂O₃(0001), with [5-4-10] along [10-10], in 63.5 Å² and 162 atoms; the film is strained by −3.9% and −3.9% in the plane and +2.3% along its normal", "values": {"electron_barrier_eV": 0.72, "hole_barrier_eV": 3.83, "work_of_separation_J_per_m2": 2.89, "shortest_distance_across_A": 2.19, "interface_dipole_eV": 2.24}, "standard_errors": {"electron_barrier_eV": 0.06, "hole_barrier_eV": 0.06, "interface_dipole_eV": 0.06}, "definitions": {"electron_barrier_eV": "The substrate's conduction edge less the Fermi level.", "hole_barrier_eV": "The Fermi level less the substrate's valence edge.", "work_of_separation_J_per_m2": "The energy to part the interface into two relaxed slabs, with the film still strained.", "shortest_distance_across_A": "The shortest distance between an atom of the substrate and one of the film.", "interface_dipole_eV": "How far joining raises the film's levels against the substrate's, from where a common vacuum level puts them.", "standard_errors": "Rough allowances for tied endings, a field in a slab, charge in r²SCAN's bands or a semimetal's gap on the k-mesh. They aren't statistical, and leave out the method's own error."}, "search": ["the learned potential PET-MAD, with D3's dispersion, relaxed 64 placings of 2 pairs of endings, and has a work of separation of 2.56 J/m² for this one", "Cr₂O₃ ends, before relaxing and in one cell of its face, in Cr, O₃ at 0.9 Å, Cr at 1.9 Å, Cr at 2.3 Å", "Hf₂S ends, before relaxing and in one cell of its face, in Hf, Hf at 2.3 Å", "the potential has no spin, and was given Ga in place of Cr"], "other_endings": [], "bonding": "shortest distance across 2.19 Å (Hf–O, the film's atom first); contacts within 1.17 times their covalent radii and 0.7 Å of both atoms' shortest: Hf–O 14.2 per nm² at 2.19–2.29 Å, Hf–Cr 9.5 per nm² at 2.71–2.86 Å", "magnetism": ["bulk Cr₂O₃ is antiferromagnetic, with 2.8 µB on Cr, which came lowest from 10 collinear starts in VASP's r²SCAN before it was relaxed, by 23 meV for each magnetic atom; longer and non-collinear orders weren't tried, and the real crystal's may differ", "in our DFT code's spheres, which differ from VASP's, its magnetic atoms nearest the interface have 2.3 to 2.4 µB on Cr, against 2.1 µB on Cr at the bare face; inside the slab they have 2.3 to 2.4 µB on Cr", "Cr₂O₃'s cells are counted as magnetic ones, and its slab's moments needn't cancel", "with spins started as in the bulk, the joined cell has −0.4 µB, and its parts 0.0"], "moments_of_the_structures_atoms_bohr_magnetons": [2.09, -0.05, -0.05, -0.05, -2.22, 2.37, 0.0, 0.0, 0.0, -2.3, 2.3, 0.0, 0.0, 0.0, -2.33, 2.36, -0.0, -0.0, -0.0, -2.34, 2.35, -0.0, -0.0, -0.0, -2.34, 2.35, -0.0, -0.0, 0.01, -2.35, 2.31, 0.01, 0.01, 0.01, -2.32, 2.28, 0.02, 0.02, 0.02, -2.36, 2.09, -0.05, -0.05, -0.05, -2.22, 2.37, 0.0, 0.0, 0.0, -2.3, 2.3, 0.0, 0.0, 0.0, -2.33, 2.36, -0.0, -0.0, -0.0, -2.34, 2.35, -0.0, -0.0, -0.0, -2.34, 2.35, 0.01, -0.0, -0.0, -2.35, 2.31, 0.01, 0.01, -0.02, -2.42, 2.27, 0.04, 0.03, 0.03, -2.34, 2.09, -0.05, -0.05, -0.05, -2.22, 2.36, 0.0, 0.0, 0.0, -2.3, 2.3, 0.0, 0.0, 0.0, -2.33, 2.36, -0.0, -0.0, -0.0, -2.34, 2.34, -0.0, -0.0, -0.0, -2.34, 2.35, -0.0, 0.01, 0.0, -2.35, 2.31, -0.02, -0.02, 0.01, -2.33, 2.27, 0.01, 0.01, 0.01, -2.32, -0.05, -0.05, -0.04, -0.0, -0.05, 0.14, -0.05, -0.06, -0.03, -0.0, 0.01, 0.07, -0.05, -0.06, -0.04, -0.0, 0.01, 0.07, -0.05, -0.05, -0.04, -0.0, -0.01, 0.1, -0.05, -0.06, -0.04, -0.0, -0.06, 0.07, -0.05, -0.05, -0.03, -0.0, -0.0, 0.13, -0.05, -0.06, -0.04, -0.0, -0.06, 0.16], "structure": {"cell_A": [[0.0, 8.562, 0.0], [-7.415, -4.281, 0.0], [0.0, 0.0, 43.2]], "symbols": "Cr O O O Cr Cr O O O Cr Cr O O O Cr Cr O O O Cr Cr O O O Cr Cr O O O Cr Cr O O O Cr Cr O O O Cr Cr O O O Cr Cr O O O Cr Cr O O O Cr Cr O O O Cr Cr O O O Cr Cr O O O Cr Cr O O O Cr Cr O O O Cr Cr O O O Cr Cr O O O Cr Cr O O O Cr Cr O O O Cr Cr O O O Cr Cr O O O Cr Cr O O O Cr Cr O O O Cr S Hf Hf S Hf Hf S Hf Hf S Hf Hf S Hf Hf S Hf Hf S Hf Hf S Hf Hf S Hf Hf S Hf Hf S Hf Hf S Hf Hf S Hf Hf S Hf Hf", "substrate_atoms": 120, "positions_from_the_learned_potential_A": [[-4.94, 2.85, 7.32], [-3.18, 2.92, 7.48], [-0.83, 1.3, 7.48], [-5.88, 4.35, 7.48], [-2.47, 1.43, 8.39], [-2.47, 4.28, 8.73], [-1.71, 2.75, 9.73], [-1.7, 0.11, 9.73], [-4.0, 1.42, 9.73], [-4.94, 2.85, 10.59], [-2.47, 1.43, 11.16], [-5.7, 1.54, 12.0], [-5.7, 4.17, 12.0], [-3.42, 2.85, 12.0], [-2.47, 4.28, 12.95], [-4.94, 2.85, 13.33], [-4.18, 1.32, 14.27], [-1.71, 2.96, 14.27], [-3.99, 4.28, 14.27], [-2.47, 1.43, 15.22], [-2.47, 4.28, 15.6], [-3.23, 0.11, 16.55], [-3.23, 2.74, 16.55], [-0.95, 1.43, 16.55], [-4.94, 2.85, 17.49], [-2.47, 1.43, 17.87], [-4.18, 4.17, 18.82], [-4.18, 1.54, 18.82], [-6.46, 2.85, 18.82], [-2.47, 4.27, 19.59], [-4.98, 2.88, 20.23], [-3.24, 2.96, 21.03], [-0.76, 1.32, 21.03], [-5.9, 4.31, 21.13], [-2.47, 1.42, 21.85], [-2.56, 4.23, 22.37], [-1.8, 2.72, 23.3], [-1.68, 0.2, 23.3], [-3.93, 1.36, 23.31], [-5.08, 2.72, 23.89], [-0.0, 2.85, 7.32], [-5.66, -1.37, 7.48], [-3.3, 5.58, 7.48], [-0.94, 4.35, 7.48], [-4.94, -2.85, 8.39], [-4.94, 0.0, 8.73], [-4.18, -1.53, 9.73], [-4.17, 4.39, 9.73], [-6.47, -2.86, 9.73], [-0.0, 2.85, 10.59], [-4.94, -2.85, 11.16], [-0.76, 1.54, 12.0], [-0.76, 4.17, 12.0], [-5.89, -1.43, 12.0], [-4.94, -0.0, 12.95], [-0.0, 2.85, 13.33], [-6.65, -2.96, 14.27], [-4.18, -1.32, 14.27], [-6.46, -0.0, 14.27], [-4.94, 5.71, 15.22], [-4.94, -0.0, 15.6], [-5.7, 4.39, 16.55], [-5.7, -1.54, 16.55], [-3.42, 5.71, 16.55], [-0.0, 2.85, 17.49], [-4.94, 5.71, 17.87], [-6.65, -0.11, 18.82], [-6.65, -2.74, 18.82], [-1.52, 2.85, 18.82], [-4.93, 0.01, 19.59], [-7.38, -1.41, 20.23], [-5.68, -1.33, 21.13], [-3.26, 5.58, 21.13], [-0.93, 4.26, 21.12], [-4.94, -2.85, 22.16], [-4.86, -0.05, 22.38], [-4.1, -1.49, 23.4], [-4.19, 4.3, 23.39], [-6.54, -2.8, 23.4], [-0.05, 3.03, 23.89], [-2.47, -1.43, 7.32], [-0.71, 7.2, 7.48], [-5.77, 1.3, 7.48], [-3.41, 0.07, 7.48], [-0.0, 5.71, 8.39], [-0.0, 0.0, 8.73], [-6.66, 2.75, 9.73], [-6.65, 0.11, 9.73], [-1.53, 5.7, 9.73], [-2.47, -1.43, 10.59], [-0.0, 5.71, 11.16], [-3.23, 5.82, 12.0], [-3.23, -0.11, 12.0], [-0.95, 7.13, 12.0], [-0.0, 8.56, 12.95], [-2.47, 7.13, 13.33], [-1.71, 5.6, 14.27], [-6.65, 2.96, 14.27], [-1.52, -0.0, 14.27], [-0.0, 5.71, 15.22], [-0.0, 8.56, 15.6], [-0.76, 4.39, 16.55], [-0.76, 7.02, 16.55], [-5.89, 1.43, 16.55], [-2.47, 7.13, 17.49], [-0.0, 5.71, 17.87], [-1.71, -0.11, 18.82], [-1.71, 5.82, 18.82], [-3.99, -1.43, 18.82], [-0.01, 0.01, 19.59], [-2.47, 7.09, 20.23], [-0.78, 7.24, 21.12], [-5.7, 1.34, 21.12], [-3.42, -0.0, 21.03], [-7.41, 1.43, 22.01], [-7.41, -4.18, 22.37], [-6.89, 2.88, 23.4], [-6.43, 0.24, 23.4], [-1.52, 5.44, 23.4], [-2.28, 7.09, 23.88], [-3.87, 0.21, 35.88], [-3.52, -1.62, 34.28], [-2.12, -0.4, 31.84], [-3.85, 0.2, 30.01], [-2.0, -0.34, 28.13], [-3.8, -1.52, 26.03], [-0.7, 0.82, 35.88], [-0.35, 7.55, 34.28], [-6.35, 4.49, 31.84], [-0.71, 0.85, 30.02], [-6.31, 4.43, 28.34], [-7.33, 3.17, 25.67], [-1.76, 6.33, 35.88], [-1.41, 4.49, 34.28], [-7.41, 1.43, 31.84], [-1.74, 6.36, 30.04], [-7.41, 1.43, 28.22], [-1.55, 4.92, 25.68], [-4.93, -2.85, 35.88], [-4.58, 3.88, 34.28], [-3.18, 5.1, 31.84], [-4.94, 5.71, 30.09], [-3.15, 5.17, 28.34], [-4.37, 4.05, 26.04], [-5.99, 2.66, 35.88], [-5.64, 0.82, 34.28], [-4.23, 2.04, 31.84], [-5.97, 2.61, 30.04], [-4.23, 1.91, 28.13], [-5.95, 0.49, 25.68], [-7.05, -0.4, 35.88], [-6.7, -2.24, 34.28], [-5.29, -1.01, 31.84], [-7.11, -0.4, 30.04], [-5.37, -1.03, 28.34], [-6.68, -2.52, 26.04], [-2.82, 3.27, 35.88], [-2.47, 1.43, 34.28], [-1.06, 2.65, 31.84], [-2.84, 3.24, 30.02], [-1.17, 2.72, 28.14], [-2.47, 1.44, 25.06]], "relaxed_positions_A": [[-4.94, 2.85, 7.32], [-3.18, 2.92, 7.48], [-0.83, 1.3, 7.48], [-5.88, 4.35, 7.48], [-2.47, 1.43, 8.39], [-2.47, 4.28, 8.73], [-1.71, 2.75, 9.73], [-1.7, 0.11, 9.73], [-4.0, 1.42, 9.73], [-4.94, 2.85, 10.59], [-2.47, 1.43, 11.16], [-5.7, 1.54, 12.0], [-5.7, 4.17, 12.0], [-3.42, 2.85, 12.0], [-2.47, 4.28, 12.95], [-4.94, 2.85, 13.33], [-4.18, 1.32, 14.27], [-1.71, 2.96, 14.27], [-3.99, 4.28, 14.27], [-2.47, 1.43, 15.22], [-2.47, 4.28, 15.6], [-3.23, 0.11, 16.55], [-3.23, 2.74, 16.55], [-0.95, 1.43, 16.55], [-4.94, 2.85, 17.49], [-2.47, 1.43, 17.87], [-4.18, 4.17, 18.82], [-4.18, 1.54, 18.82], [-6.46, 2.85, 18.82], [-2.48, 4.28, 19.77], [-4.96, 2.87, 20.11], [-3.28, 2.93, 21.03], [-0.77, 1.37, 21.03], [-5.89, 4.3, 21.14], [-2.47, 1.43, 22.05], [-2.61, 4.16, 22.38], [-1.87, 2.7, 23.42], [-1.68, 0.26, 23.38], [-3.88, 1.33, 23.38], [-5.35, 2.53, 23.49], [-0.0, 2.85, 7.32], [-5.66, -1.37, 7.48], [-3.3, 5.58, 7.48], [-0.94, 4.35, 7.48], [-4.94, -2.85, 8.39], [-4.94, 0.0, 8.73], [-4.18, -1.53, 9.73], [-4.17, 4.39, 9.73], [-6.47, -2.86, 9.73], [-0.0, 2.85, 10.59], [-4.94, -2.85, 11.16], [-0.76, 1.54, 12.0], [-0.76, 4.17, 12.0], [-5.89, -1.43, 12.0], [-4.94, 0.0, 12.95], [0.0, 2.85, 13.33], [-6.65, -2.96, 14.27], [-4.18, -1.32, 14.27], [-6.46, 0.0, 14.27], [-4.94, 5.71, 15.22], [-4.94, 0.0, 15.6], [-5.7, 4.39, 16.55], [-5.7, -1.54, 16.55], [-3.42, 5.71, 16.55], [0.0, 2.85, 17.49], [-4.94, 5.71, 17.87], [-6.65, -0.11, 18.82], [-6.65, -2.74, 18.82], [-1.52, 2.85, 18.82], [-4.94, -0.0, 19.77], [-7.39, -1.42, 20.11], [-5.69, -1.33, 21.14], [-3.25, 5.59, 21.14], [-0.94, 4.23, 21.13], [-4.94, -2.85, 22.24], [-4.77, -0.06, 22.37], [-3.97, -1.53, 23.41], [-4.28, 4.19, 23.43], [-6.58, -2.67, 23.41], [-0.08, 3.35, 23.51], [-2.47, -1.43, 7.32], [-0.71, 7.2, 7.48], [-5.77, 1.3, 7.48], [-3.41, 0.07, 7.48], [-0.0, 5.71, 8.39], [-0.0, 0.0, 8.73], [-6.66, 2.75, 9.73], [-6.65, 0.11, 9.73], [-1.53, 5.7, 9.73], [-2.47, -1.43, 10.59], [-0.0, 5.71, 11.16], [-3.23, 5.82, 12.0], [-3.23, -0.11, 12.0], [-0.95, 7.13, 12.0], [0.0, 8.56, 12.95], [-2.47, 7.13, 13.33], [-1.71, 5.6, 14.27], [-6.65, 2.96, 14.27], [-1.52, 0.0, 14.27], [0.0, 5.71, 15.22], [0.0, 8.56, 15.6], [-0.76, 4.39, 16.55], [-0.76, 7.02, 16.55], [-5.89, 1.43, 16.55], [-2.47, 7.13, 17.49], [0.0, 5.71, 17.87], [-1.71, -0.11, 18.82], [-1.71, 5.82, 18.82], [-3.99, -1.43, 18.82], [-0.0, 0.01, 19.77], [-2.47, 7.11, 20.11], [-0.81, 7.26, 21.13], [-5.67, 1.35, 21.13], [-3.37, -0.01, 21.03], [-7.42, 1.42, 22.05], [-7.45, -4.11, 22.37], [-7.27, 2.89, 23.5], [-6.22, 0.56, 23.49], [-1.34, 5.1, 23.5], [-2.0, 6.96, 23.51], [-3.87, 0.2, 35.66], [-3.52, -1.63, 34.06], [-2.11, -0.41, 31.63], [-3.86, 0.21, 29.8], [-2.09, -0.37, 27.97], [-3.63, -1.58, 25.67], [-0.69, 0.81, 35.66], [-0.34, 7.54, 34.06], [-6.35, 4.48, 31.63], [-0.71, 0.82, 29.8], [-6.32, 4.46, 28.08], [-7.62, 3.26, 25.64], [-1.75, 6.32, 35.66], [-1.4, 4.48, 34.06], [-7.41, 1.42, 31.63], [-1.76, 6.34, 29.82], [-7.41, 1.42, 28.04], [-1.47, 4.62, 25.63], [-4.93, -2.85, 35.66], [-4.58, 3.87, 34.06], [-3.17, 5.09, 31.63], [-4.94, 5.7, 29.86], [-3.17, 5.13, 28.06], [-4.54, 3.96, 25.65], [-5.99, 2.65, 35.66], [-5.64, 0.81, 34.06], [-4.23, 2.03, 31.63], [-5.97, 2.62, 29.82], [-4.19, 2.0, 27.94], [-5.74, 0.67, 25.63], [-7.05, -0.41, 35.66], [-6.7, -2.24, 34.06], [-5.29, -1.02, 31.63], [-7.08, -0.42, 29.82], [-5.32, -1.04, 28.08], [-6.67, -2.36, 25.67], [-2.81, 3.26, 35.66], [-2.46, 1.42, 34.06], [-1.05, 2.65, 31.63], [-2.82, 3.24, 29.79], [-1.09, 2.63, 27.95], [-2.47, 1.38, 25.15]], "largest_force_eV_per_A": 0.055}, "notes_on_the_results": {"warnings": ["The slab of Cr₂O₃ carries a field, by which its levels are put 0.42 eV lower at the interface than in its middle. The values are less sure for that."]}, "run_times": ["structure search with the learned potential PET-MAD and D3 (162 atoms): 562 s on 16 vCPUs (AMD EPYC).", "r²SCAN+rVV10 potentials and edges of a bulk crystal in our DFT code (10 atoms): 21 s on 16 vCPUs (AMD EPYC).", "HSE06 band edges of a bulk crystal in our DFT code (10 atoms): 43 s on 16 vCPUs (Intel Xeon).", "r²SCAN+rVV10 relaxation of a slab in our DFT code, 4 runs (42 to 162 atoms): 49 to 4,009 s each on 16 vCPUs (Intel Xeon).", "r²SCAN+rVV10 single point of a slab in our DFT code (162 atoms): 1,143 s on 60 vCPUs (AMD EPYC).", "r²SCAN+rVV10 single point of a slab in our DFT code, 2 runs (42 to 120 atoms): 59 to 318 s each on 16 vCPUs (Intel Xeon)."]}